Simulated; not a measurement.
{"formula": "Rb2ZrAs2S6", "space_group": "P-3", "property": "phonon spectrum", "method": {"name": "harmonic phonons by finite displacements in r²SCAN+rVV10", "program": "The DFT code for the forces and phonopy 4.13 for the interpolation, with our own scripts for the force constants and sums", "known_error": "In our tests of r²SCAN on insulators without moments, the highest optical frequency at Γ, without any longitudinal shift, was typically 1.3% from the measured one (91 crystals) and the entropy at 298 K 1.2% (62), with nine in ten within about 6 and 4%, but one soft polar mode was 30% too low."}, "notes": ["The force constants are from frozen waves at 4 distinct wavevectors, on a superlattice that is at least 13 Å across.", "The LO–TO splitting is from Born charges and ε∞ found by perturbation theory with r²SCAN.", "The sums over the modes are given whether or not the crystal survives to each temperature, and leave out anharmonicity and thermal expansion.", "An instability between the calculated wavevectors could be missed, as could a weak one to a uniform strain.", "The Debye temperature is that of a Debye spectrum with the same mean frequency, and can lie far from the usual one, which rests on the sound waves.", "The dispersion's lines are in the reciprocal axes of the conventional cell, and run from Γ up to the wave that doubles the primitive cell. A point with * is interpolated, which is least sure for the lowest branches, and can make a real mode imaginary. At ζ = 0 the longitudinal modes have their shift for that direction.", "The remaining notes are on the crystal's structure and ground state.", "The gap in r²SCAN+rVV10 is typically 20 to 30% too narrow, by our tests."], "values": {"has_imaginary_modes": false, "highest_frequency_cm-1": 390, "optical_frequencies_at_gamma_cm-1": [53, 56, 56, 65, 65, 84, 84, 92, 112, 117, 117, 123, 130, 137, 151, 151, 167, 167, 256, 256, 256, 256, 319, 319, 322, 324, 324, 326, 376, 390], "frequencies_at_zone_boundary_cm-1": {"M": [21, 40, 52, 52, 65, 67, 69, 75, 79, 79, 100, 102, 111, 112, 132, 142, 144, 147, 158, 164, 170, 253, 260, 267, 287, 305, 320, 320, 322, 332, 372, 373, 380], "L": [23, 30, 46, 57, 67, 75, 77, 81, 84, 85, 89, 91, 110, 111, 132, 142, 146, 147, 159, 162, 168, 253, 260, 267, 288, 308, 313, 321, 324, 335, 367, 372, 378], "A": [32, 32, 54, 54, 59, 71, 71, 74, 74, 76, 83, 103, 115, 115, 120, 132, 145, 151, 151, 168, 168, 255, 255, 256, 256, 317, 317, 323, 326, 326, 346, 376, 390]}, "dispersion_cm-1": {"(ζ, 0, 0)": {"ζ = 0": [0, 0, 0, 53, 56, 56, 65, 65, 84, 84, 92, 111, 117, 120, 123, 130, 137, 151, 167, 167, 178, 256, 256, 256, 296, 319, 322, 324, 324, 326, 363, 375, 390], "ζ = 1/4*": [26, 30, 36, 56, 58, 63, 68, 74, 81, 82, 96, 105, 111, 113, 128, 136, 138, 151, 164, 166, 174, 251, 258, 262, 293, 313, 319, 322, 323, 331, 366, 375, 386], "ζ = 1/2": [21, 40, 52, 52, 65, 67, 69, 75, 79, 79, 100, 102, 111, 112, 132, 142, 144, 147, 158, 164, 170, 253, 260, 267, 287, 305, 320, 320, 322, 332, 372, 373, 380]}, "(ζ, ζ, 0)": {"ζ = 0": [0, 0, 0, 53, 56, 56, 65, 65, 84, 84, 92, 111, 117, 120, 123, 130, 137, 151, 167, 167, 178, 256, 256, 256, 296, 319, 322, 324, 324, 326, 363, 375, 390], "ζ = 1/3*": [41, 41, 42, 57, 61, 61, 67, 81, 83, 83, 101, 101, 109, 120, 120, 146, 146, 148, 160, 160, 165, 257, 257, 269, 294, 304, 304, 326, 326, 332, 374, 374, 374], "ζ = 1/2": [21, 40, 52, 52, 65, 67, 69, 75, 79, 79, 100, 102, 111, 112, 132, 142, 144, 147, 158, 164, 170, 253, 260, 267, 287, 305, 320, 320, 322, 332, 372, 373, 380]}, "(0, 0, ζ)": {"ζ = 0": [0, 0, 0, 53, 56, 56, 65, 65, 84, 84, 104, 111, 117, 117, 124, 130, 146, 151, 151, 167, 167, 256, 256, 256, 256, 319, 319, 322, 324, 324, 347, 376, 390], "ζ = 1/4*": [21, 21, 39, 55, 55, 61, 67, 67, 80, 80, 95, 111, 116, 116, 121, 131, 146, 151, 151, 167, 167, 255, 255, 256, 256, 318, 318, 322, 325, 325, 347, 376, 390], "ζ = 1/2": [32, 32, 54, 54, 59, 71, 71, 74, 74, 76, 83, 103, 115, 115, 120, 132, 145, 151, 151, 168, 168, 255, 255, 256, 256, 317, 317, 323, 326, 326, 346, 376, 390]}}, "density_of_states": {"bin_width_cm-1": 20, "percent_of_modes": [0, 5, 8, 12, 9, 8, 7, 7, 8, 0, 0, 0, 5, 4, 3, 7, 8, 1, 6, 2]}, "mean_frequency_cm-1": 178, "mean_frequency_by_element_cm-1": {"Rb": 73, "Zr": 152, "As": 170, "S": 219}, "debye_temperature_of_the_mean_frequency_K": 341, "widest_gap_cm-1": 71, "branch_groups": [{"branches": 21, "range_cm-1": [0, 178], "kinetic_energy_percent": {"S": 41, "Rb": 29, "As": 20, "Zr": 11}}, {"branches": 12, "range_cm-1": [249, 390], "kinetic_energy_percent": {"S": 79, "As": 16}}], "zero_point_energy_meV_per_atom": 33.0, "vibrational_free_energy_meV_per_atom": {"50 K": 32, "100 K": 27, "200 K": 5, "298 K": -27, "600 K": -168, "1000 K": -413}, "vibrational_entropy_J_per_K_mol_atoms": {"50 K": 5.8, "100 K": 14.1, "200 K": 26.9, "298 K": 35.7, "600 K": 52.4, "1000 K": 65.0}, "isochoric_heat_capacity_J_per_K_mol_atoms": {"50 K": 8.8, "100 K": 15.3, "200 K": 21.1, "298 K": 23.0, "600 K": 24.4, "1000 K": 24.8}, "isochoric_specific_heat_at_298_K_J_per_g_K": 0.419, "mean_on_site_force_constant_N_per_m": {"Rb": 32, "Zr": 162, "As": 187, "S": 113}, "rms_displacement_along_one_axis_at_298_K_Å": {"Rb": 0.166, "Zr": 0.109, "As": 0.12, "S": 0.142}, "rms_displacement_along_one_axis_at_0_K_Å": {"Rb": 0.057, "Zr": 0.042, "As": 0.047, "S": 0.06}, "rms_displacement_by_axis_at_298_K_Å": {"Rb": {"c": 0.132, "perpendicular to c": 0.181}, "Zr": {"c": 0.127, "perpendicular to c": 0.098}, "As": {"c": 0.112, "perpendicular to c": 0.123}, "S": {"c": 0.14, "perpendicular to c": 0.142}}}, "structure": {"cell": {"a": 6.787, "c": 7.41}, "sites": [["Rb", "2d", "1/3", "2/3", 0.4084], ["Zr", "1a", 0, 0, 0], ["As", "2d", "1/3", "2/3", 0.9351], ["S", "6g", 0.1088, 0.3377, 0.7852]], "relaxed_in": "r²SCAN+rVV10", "starting_structure": "a guess, made by putting other elements into another crystal's structure, and relaxing or resizing it with learned potentials"}, "ground_state": {"method": "r²SCAN+rVV10", "program": "dft", "energy_above_hull_meV_per_atom": 0, "magnetic_order": "none"}, "notes_on_the_results": {"notes": ["The optical frequencies at Γ are without the shift of the longitudinal modes, which takes none above the highest.", "The zone's boundary is listed only where a wave doubles the cell. The softest mode there has 49% of its kinetic energy on Rb and 37% on S, and moves the atoms mostly perpendicular to c."]}, "run_times": {"this_property": ["r²SCAN+rVV10 single point (11 atoms, 96 k-points): 22 s on 4 vCPUs (Intel Xeon).", "r²SCAN+rVV10 single point, 54 runs: from 8 s (11 atoms, 96 k-points) to 41 s (22 atoms, 48 k-points) on 16 vCPUs (Intel Xeon), summing to 20 min.", "r²SCAN DFPT permittivity and Born charges with their ground state (11 atoms, 4×4×4 k-mesh, further k-points of its own for the field's response): 17 s on 16 vCPUs (Intel Xeon).", "phonopy, phonon spectrum and thermal properties from given force constants (11 atoms): 5 s on 4 vCPUs (AMD EPYC).", "phonopy, phonon density of states from given force constants (11 atoms): 4 s on 4 vCPUs (AMD EPYC).", "phonopy, phonon dispersion from given force constants (11 atoms): 2 s on 4 vCPUs (AMD EPYC).", "Together these used 5.6 vCPU-hours."]}}